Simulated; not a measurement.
{"material": "P6₃/mmc Zr(10-11) on P4₂/mnm SnO₂(101)", "family": "metals on semiconductors and insulators", "design": {"substrate": "SnO2", "film": "Zr", "fit": 1}, "method": "Our DFT code. r²SCAN+rVV10 with PAW at 480 eV and a dipole correction, on two stoichiometric slabs that meet at one interface, in vacuum. A metal's slab is about 12 Å thick, and another's about 18 to 22 Å, or less in the densest crystals. The learned potential PET-MAD, with D3, thins the strained film, relaxes each slab's far face, and searches the placings of a few stored endings. It moves a magnetic metal, and some other magnets, only as a whole, and those thin as a usual metal does. For up to three pairs of endings, DFT then relaxes up to 6 Å on each side of the interface, with the rest of the film rigid, and the same atoms of each slab alone. The values are those of the pair with the highest work of separation less the cost of its two cuts, which is the potential's less what the bare slabs gain in DFT. Band edges are the unstrained bulk crystals' in HSE06, plus spin–orbit shifts from r²SCAN in VASP where an element is as heavy as Cu (in a magnet, only with Se, Br, Te or I). They are lined up by the atoms' potentials in each slab's middle, and followed to the interface along any field there. Where a metal's carriers enter r²SCAN's own bands, they are read just behind the relaxed atoms. The crystals were relaxed once beforehand in VASP's r²SCAN+rVV10, and PET-MAD ranked their faces.", "check_against_measurements": {"summary": "The barriers were compared with published measurements on 249 pairs, whatever face was measured and with a pair's two barriers related by its measured gap, and were 0.45 eV off for electrons and 0.53 for holes (root mean square), with the largest misses on wide gaps. Their differences between two substrates under one metal beat predicting none, though for electrons only narrowly without the gaps of over 5 eV, but those between two metals on one substrate didn't: they were 0.44 eV off against 0.38, though 70% of those measured at 0.2 eV or more had the right sign. The works were compared with those of 62 pairs, mostly from liquid drops on ceramics or glass and then raised by 28% (the median by which the solid metals' calculated surface energies exceed their liquids' measured surface tensions), and were 0.76 J/m² too high on average, most of all on nitrides, SiC and diamond, and their differences were worse than predicting none (1.04 against 0.54 J/m²). The dipole is unchecked. Where two metals' barriers were calculated to differ by 0.65 eV or more, the measured difference was typically a third of that, so a ranking of metals is the calculation's, and may not hold in real contacts. The 25 electron barriers that were calculated at 0.6 eV or less, with 1.5 eV or more for holes, were 0.5 eV too low on average. About a fifth of the library was added after this comparison: most of its magnets, ordered alloys and semimetals, every crystal of over 24 atoms, and those with Pr, Nd or a noble gas. Eleven electron barriers with those metals, seven of them Cr's, were then 0.77 eV off, or 0.43 without Cr on BN, which was 2.2 eV too low. Three more were stopped unfinished.", "properties": {"electron barrier": {"bar": "missed, with an error in a change of substrate of 0.63 eV, against a bar of 0.40 and 1.31 for predicting no change", "least_change_taken_as_resolved": "0.65 eV"}, "hole barrier": {"bar": "missed, with an error in a change of substrate of 0.80 eV, against a bar of 0.40 and 1.71 for predicting no change", "least_change_taken_as_resolved": "0.8 eV"}}, "failed": {"a barrier's change between two metals on one substrate": "an error of 0.44 eV, against a bar of 0.40 and 0.38 for predicting no change", "work of separation": "an error in a change of 1.04 J/m², against a bar of 0.45 and 0.54 for predicting no change"}}, "known_limit": "Against measurements of liquid metals on crystals with a gap, this method's works of separation did worse than predicting no change. They are those of ideal, clean faces, and can be many times the measured ones, above all on diamond, SiC and nitrides.", "no_result": "In the learned potential PET-MAD the two crystals' atoms mix at once, so the search found no abrupt interface.", "run_times": ["HSE06 band edges of a bulk crystal in our DFT code (6 atoms): 5 s on 16 vCPUs (AMD EPYC).", "r²SCAN+rVV10 potentials and edges of a bulk crystal in our DFT code (6 atoms): 6 s on 16 vCPUs (Intel Xeon)."]}